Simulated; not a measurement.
{"formula": "FrCuF3", "space_group": "P4/mbm", "property": "orbital make-up of the electronic states", "method": {"name": "r²SCAN, with Löwdin's projections of the states", "program": "our DFT code", "known_error": "In our tests on 61 crystals, our DFT code and VASP agreed within 0.05 eV on a centre and 1 point on a share nine times in ten, but another choice of orbitals often changes a share by 10 to 60% of itself, and typically moves a centre by 0.1 eV, or by 0.3 for an early metal's d and 0.7 for a metal's p."}, "notes": ["Our DFT code projects the states on free atoms' orbitals, made orthogonal by Löwdin's method, and our own script averages over energy, so counts and shares are approximate.", "A shell's centre is the mean energy of the middle 80% of its filled states, over all its element's atoms, and its marks are the means around their 10% and 90% points. Its count includes its share of the bonds, so a formally empty shell has one too.", "What a shell has below the lowest energy that is counted, as in the 2s bands of N, O and F, is left out, so its count can be short.", "Energies are from the valence-band top, and states are counted down to −12 eV. A shell may have gaps between its marks, so its centre is a mean and needn't be a level. Weight in a distant band can pull a mark far out, and the centre too.", "The shares of the highest filled and the lowest empty state are means over any states that are degenerate with them. Those within 0.3 eV can differ, since a flatter band nearby can outweigh that state.", "The rest of the states lies in shells that aren't named, such as most elements' outer s, or in no orbital, as between the atoms. Most metals' empty p shells aren't projected on, so their neighbours' counts and shares take in part of that weight.", "The values leave out spin–orbit coupling.", "The remaining notes are on the crystal's structure and ground state.", "Nearly all the compounds of Fr from which the hull is built are copies of like elements' compounds, so a missing competing phase is likelier than usual.", "r²SCAN can choose the wrong magnetic order, or give one to a crystal that really has none."], "caution": "The crystal's structure or ground state is in some doubt; see the notes after the results.", "values": {"filled_shells": {"Cu 3d": {"electrons_per_atom": 9.1, "centre_eV": -1.44, "lower_mark_eV": -4.2, "upper_mark_eV": -0.3}, "F 2p": {"electrons_per_atom": 5.7, "centre_eV": -2.8, "lower_mark_eV": -5.0, "upper_mark_eV": -0.9}}, "shares_within_0.3_eV_of_the_valence_band_top_percent": {"Cu 3d": 64, "F 2p": 31, "the rest": 6}, "shares_within_0.3_eV_of_the_conduction_band_bottom_percent": {"Cu 3d": 70, "F 2p": 26, "the rest": 5}, "shares_of_the_highest_filled_state_percent": {"F 2p": 50, "Cu 3d": 46, "the rest": 3}, "shares_of_the_lowest_empty_state_percent": {"Cu 3d": 72, "F 2p": 22, "the rest": 5}}, "structure": {"cell": {"a": 6.66, "c": 3.947}, "sites": [["Fr", "2a", 0, 0, 0], ["Cu", "2c", 0, 0.5, 0.5], ["F", "2d", 0, 0.5, 0], ["F", "4h", 0.1956, 0.6956, 0.5]], "relaxed_in": "r²SCAN", "starting_structure": "a guess, made by putting other elements into another crystal's structure, with its cell estimated from like compounds, by learned potentials and a fit to DFT's volumes"}, "ground_state": {"method": "r²SCAN", "program": "our DFT code", "energy_above_hull_meV_per_atom": 10, "magnetic_order": "antiferromagnetic"}, "notes_on_the_results": {"notes": ["The remaining notes are on the crystal's structure and ground state.", "Without a U, the gap in r²SCAN of a compound with moments on an open d shell can be several times too narrow."]}, "run_times": {"this_property": ["Our DFT code, r²SCAN single point with density of states (20 atoms, 4×4×4 k-mesh, 567-point k-mesh for the density of states, spin-polarised): 57 s on 16 vCPUs (Intel Xeon)."]}}